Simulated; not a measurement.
{"material": "R-3c Ni₃C(01-12) on Pnma SnS(100)", "family": "metals on semiconductors and insulators", "design": {"substrate": "SnS", "film": "Ni3C", "fit": 1}, "method": "One abrupt interface between two stoichiometric slabs in vacuum, at 0 K, with the film strained to the substrate. Indices are on the axes of each space group's standard setting. Each crystal was relaxed beforehand in r²SCAN+rVV10 in VASP. The learned potential PET-MAD ranked its faces and endings, and with D3 chose the arrangement, and but for magnetic metals and some other magnets set the film's thinning and inner displacements and each slab's far face, which DFT holds as they are. r²SCAN+rVV10 in our DFT code (PAW, 480 eV, dipole correction) relaxed up to 6 Å on each side of the interface, and the same atoms of each slab alone, for up to three pairs of endings. The values are those of the pair with the highest work of separation less the cost of its two cuts, which is the potential's less what the bare slabs gain in DFT. Band edges are those of the unstrained bulk crystals in HSE06, plus any spin–orbit shift, lined up by the atoms' potentials in each slab's middle, and followed to the interface along any field there. The spin–orbit shifts of SnS are from r²SCAN in VASP.", "check_against_measurements": {"summary": "The barriers were compared with published measurements on 249 pairs, whatever face was measured and with a pair's two barriers related by its measured gap, and were 0.45 eV off for electrons and 0.53 for holes (root mean square), with the largest misses on wide gaps. Their differences between two substrates under one metal beat predicting none, though for electrons only narrowly without the gaps of over 5 eV, but those between two metals on one substrate didn't: they were 0.44 eV off against 0.38, though 70% of those measured at 0.2 eV or more had the right sign. The works were compared with those of 62 pairs, mostly from liquid drops on ceramics or glass and then raised by 28% (the median by which the solid metals' calculated surface energies exceed their liquids' measured surface tensions), and were 0.76 J/m² too high on average, most of all on nitrides, SiC and diamond, and their differences were worse than predicting none (1.04 against 0.54 J/m²). The dipole is unchecked. Where two metals' barriers were calculated to differ by 0.65 eV or more, the measured difference was typically a third of that, so a ranking of metals is the calculation's, and may not hold in real contacts. The 25 electron barriers that were calculated at 0.6 eV or less, with 1.5 eV or more for holes, were 0.5 eV too low on average. About a fifth of the library was added after this comparison: most of its magnets, ordered alloys and semimetals, every crystal of over 24 atoms, and those with Pr, Nd or a noble gas. Eleven electron barriers with those metals, seven of them Cr's, were then 0.77 eV off, or 0.43 without Cr on BN, which was 2.2 eV too low. Three more were stopped unfinished.", "properties": {"electron barrier": {"bar": "missed, with an error in a change of substrate of 0.63 eV, against a bar of 0.40 and 1.31 for predicting no change", "least_change_taken_as_resolved": "0.65 eV"}, "hole barrier": {"bar": "missed, with an error in a change of substrate of 0.80 eV, against a bar of 0.40 and 1.71 for predicting no change", "least_change_taken_as_resolved": "0.8 eV"}}, "failed": {"a barrier's change between two metals on one substrate": "an error of 0.44 eV, against a bar of 0.40 and 0.38 for predicting no change", "work of separation": "an error in a change of 1.04 J/m², against a bar of 0.45 and 0.54 for predicting no change"}}, "known_limit": "Against measurements of liquid metals on crystals with a gap, this method's works of separation did worse than predicting no change. They are those of ideal, clean faces, and can be many times the measured ones, above all on diamond, SiC and nitrides.", "warnings": ["Nothing tests how far the two crystals would react in time, or whether this interface could be grown. Other faces, endings or oxygen contents can give very different values."], "caution": "Some of these results are doubtful; see the notes after them.", "substrate": {"formula": "SnS", "space_group": "Pnma", "lattice_lengths_A": [11.164, 3.962, 4.426], "face": "(100)", "cells_in_the_ending": 1, "outer_planes_before_relaxing": "Sn, S at 0.3 Å, S at 2.6 Å, Sn at 2.9 Å", "on_the_relaxed_bare_face": "each element's outermost atom lies at a depth of 0.0 Å for Sn and 0.4 Å for S", "hse06_gap_eV": 1.13, "r2scan_rvv10_gap_without_spin_orbit_coupling_eV": 1.05, "spin_orbit_coupling_included": true, "bare_ionisation_energy_eV": 4.7, "bare_electron_affinity_eV": 3.57}, "film": {"formula": "Ni3C", "space_group": "R-3c", "lattice_lengths_A": [4.548, 4.548, 12.779], "face": "(01-12)", "cells_in_the_ending": 1, "outer_planes_before_relaxing": "Ni₂, Ni₂ at 1.1 Å, C₂ at 1.7 Å, Ni₂ at 2.3 Å", "on_the_relaxed_bare_face": "each element's outermost atom lies at a depth of 0.0 Å for Ni and 1.5 Å for C", "note": "The lattice lengths are the unstrained crystal's, and the bare levels the strained film's.", "bare_work_function_eV": 4.62}, "fit": "4 cells of Ni₃C(01-12) on 5 of SnS(100), with [2-1-10] along [001], in 87.7 Å² and 208 atoms; the film is strained by −1.0% and −2.7% in the plane and +1.9% along its normal", "values": {"electron_barrier_eV": 0.24, "hole_barrier_eV": 0.89, "work_of_separation_J_per_m2": 2.36, "shortest_distance_across_A": 2.17, "interface_dipole_eV": 0.8}, "standard_errors": {}, "definitions": {"electron_barrier_eV": "The substrate's conduction edge less the Fermi level.", "hole_barrier_eV": "The Fermi level less the substrate's valence edge.", "work_of_separation_J_per_m2": "The energy to part the interface into two relaxed slabs, with the film still strained.", "shortest_distance_across_A": "The shortest distance between an atom of the substrate and one of the film.", "interface_dipole_eV": "How far joining raises the film's levels against the substrate's, from where a common vacuum level puts them."}, "search": ["the learned potential PET-MAD, with D3's dispersion, relaxed 32 placings of 2 pairs of endings, and has a work of separation of 2.47 J/m² for this one", "SnS ends, before relaxing and in one cell of its face, in Sn, S at 0.3 Å, S at 2.6 Å, Sn at 2.9 Å", "Ni₃C ends, before relaxing and in one cell of its face, in Ni₂, Ni₂ at 1.1 Å, C₂ at 1.7 Å, Ni₂ at 2.3 Å"], "other_endings": ["in the same DFT with Ni₃C ending in Ni₂, C₂ at 0.6 Å, Ni₂ at 1.2 Å, Ni₂ at 2.3 Å, which ranks 1.31 J/m² behind: electron barrier 0.40 eV, hole barrier 0.73 eV, dipole +0.87 eV and work of separation 1.04 J/m², with a bare work function of 4.85 eV for Ni₃C and Ni–S nearest across (its joined cell's furthest atom, of S, moved 0.43 Å)"], "bonding": "shortest distance across 2.17 Å (Ni–S, the film's atom first); contacts within 1.17 times their covalent radii and 0.7 Å of both atoms' shortest: Ni–S 9.1 per nm² at 2.17–2.28 Å, Ni–Sn 25.1 per nm² at 2.46–2.98 Å", "structure": {"cell_A": [[0.0, 4.426, 0.0], [-19.811, 0.0, 0.0], [0.0, 0.0, 48.0]], "symbols": "Sn S S Sn Sn S S Sn Sn S S Sn Sn S S Sn Sn S S Sn Sn S S Sn Sn S S Sn Sn S S Sn Sn S S Sn Sn S S Sn Sn S S Sn Sn S S Sn Sn S S Sn Sn S S Sn Sn S S Sn Sn S S Sn Sn S S Sn Sn S S Sn Sn S S Sn Sn S S Sn Ni Ni C C Ni Ni Ni Ni Ni Ni C C Ni Ni Ni Ni Ni Ni C C Ni Ni Ni Ni Ni Ni C C Ni Ni Ni Ni Ni Ni C C Ni Ni Ni Ni Ni Ni C C Ni Ni Ni Ni Ni Ni C C Ni Ni Ni Ni Ni Ni C C Ni Ni Ni Ni Ni Ni C C Ni Ni Ni Ni Ni Ni C C Ni Ni Ni Ni Ni Ni C C Ni Ni Ni Ni Ni Ni C C Ni Ni Ni Ni Ni Ni C C Ni Ni Ni Ni Ni Ni C C Ni Ni Ni Ni Ni Ni C C Ni Ni Ni Ni Ni Ni C C Ni Ni Ni Ni", "substrate_atoms": 80, "positions_from_the_learned_potential_A": [[-12.88, 3.97, 7.28], [-14.86, 2.23, 7.64], [-12.88, 0.01, 9.84], [-14.87, 1.74, 10.19], [-12.88, 2.77, 12.89], [-14.86, 0.07, 13.23], [-12.88, 2.28, 15.48], [-14.86, 0.56, 15.82], [-12.88, 3.87, 18.47], [-14.86, 2.14, 18.81], [-12.88, 4.36, 21.06], [-14.86, 1.66, 21.4], [-12.8, 2.8, 23.96], [-14.8, 0.0, 24.44], [-12.71, 2.32, 26.63], [-14.85, 0.23, 27.06], [-8.92, 3.97, 7.28], [-10.9, 2.23, 7.64], [-8.92, 0.01, 9.84], [-10.91, 1.74, 10.19], [-8.91, 2.77, 12.89], [-10.9, 0.07, 13.23], [-8.91, 2.28, 15.48], [-10.9, 0.56, 15.82], [-8.91, 3.87, 18.47], [-10.9, 2.14, 18.81], [-8.91, 4.36, 21.06], [-10.9, 1.66, 21.4], [-8.93, 2.96, 23.72], [-10.91, 0.11, 24.34], [-8.98, 2.23, 26.31], [-10.82, 0.64, 27.07], [-4.96, 3.97, 7.28], [-6.94, 2.23, 7.64], [-4.96, 0.01, 9.84], [-6.94, 1.74, 10.19], [-4.95, 2.77, 12.89], [-6.93, 0.07, 13.23], [-4.95, 2.28, 15.48], [-6.93, 0.56, 15.82], [-4.95, 3.87, 18.47], [-6.93, 2.14, 18.81], [-4.95, 4.36, 21.06], [-6.93, 1.66, 21.4], [-4.99, 2.86, 24.01], [-6.95, 0.15, 24.26], [-5.35, 2.38, 26.63], [-7.13, 0.61, 26.92], [-1.0, 3.97, 7.28], [-2.98, 2.23, 7.64], [-1.0, 0.01, 9.84], [-2.98, 1.74, 10.19], [-0.99, 2.77, 12.89], [-2.97, 0.07, 13.23], [-0.99, 2.28, 15.48], [-2.97, 0.56, 15.82], [-0.99, 3.87, 18.47], [-2.97, 2.14, 18.81], [-0.99, 4.36, 21.06], [-2.97, 1.66, 21.4], [-0.98, 2.74, 24.23], [-3.01, 0.06, 24.63], [-0.91, 2.04, 26.76], [-3.02, 0.3, 27.23], [-16.84, 3.97, 7.28], [-18.83, 2.23, 7.64], [-16.85, 0.01, 9.84], [-18.83, 1.74, 10.19], [-16.84, 2.77, 12.89], [-18.82, 0.07, 13.23], [-16.84, 2.28, 15.48], [-18.82, 0.56, 15.82], [-16.84, 3.87, 18.47], [-18.82, 2.14, 18.81], [-16.84, 4.36, 21.06], [-18.82, 1.66, 21.4], [-16.8, 2.73, 24.0], [-18.78, 4.39, 24.63], [-16.69, 1.96, 26.51], [-18.51, 0.07, 27.24], [-14.18, 0.97, 40.72], [-11.7, 0.11, 40.72], [-10.06, 3.82, 40.39], [-12.54, 1.69, 40.39], [-10.96, 2.36, 39.77], [-13.44, 3.15, 39.77], [-12.77, 0.91, 38.62], [-10.29, 0.18, 38.62], [-12.11, 3.16, 37.54], [-9.64, 2.35, 37.54], [-12.99, 1.65, 36.93], [-10.51, 3.86, 36.93], [-13.87, 0.15, 36.32], [-11.39, 0.94, 36.32], [-10.74, 3.11, 35.24], [-13.2, 2.41, 35.24], [-10.06, 0.94, 34.14], [-12.54, 0.15, 34.14], [-10.95, 3.86, 33.54], [-13.42, 1.65, 33.54], [-11.82, 2.36, 32.94], [-9.34, 3.16, 32.94], [-13.65, 0.9, 31.84], [-11.16, 0.2, 31.85], [-12.97, 3.16, 30.77], [-10.48, 2.38, 30.76], [-13.85, 1.67, 30.12], [-11.39, 3.85, 30.14], [-9.82, 0.19, 29.52], [-12.23, 0.98, 29.61], [-11.6, 3.14, 28.43], [-14.03, 2.35, 28.38], [-9.23, 0.97, 40.72], [-6.75, 0.11, 40.72], [-5.11, 3.82, 40.39], [-7.59, 1.69, 40.39], [-6.01, 2.36, 39.77], [-8.49, 3.15, 39.77], [-7.81, 0.91, 38.62], [-5.34, 0.18, 38.62], [-7.16, 3.16, 37.54], [-4.68, 2.35, 37.54], [-8.04, 1.65, 36.93], [-5.56, 3.86, 36.93], [-8.92, 0.15, 36.32], [-6.44, 0.94, 36.32], [-5.78, 3.11, 35.24], [-8.25, 2.41, 35.24], [-5.11, 0.94, 34.14], [-7.59, 0.15, 34.14], [-6.0, 3.87, 33.54], [-8.47, 1.65, 33.53], [-6.87, 2.36, 32.93], [-4.4, 3.16, 32.94], [-8.68, 0.9, 31.83], [-6.22, 0.2, 31.84], [-8.0, 3.17, 30.73], [-5.55, 2.35, 30.74], [-8.89, 1.68, 30.12], [-6.4, 3.86, 30.12], [-4.77, 0.13, 29.58], [-7.3, 0.94, 29.52], [-6.53, 3.14, 28.41], [-9.06, 2.51, 28.49], [-4.27, 0.97, 40.72], [-1.8, 0.11, 40.72], [-0.16, 3.82, 40.39], [-2.63, 1.69, 40.39], [-1.06, 2.36, 39.77], [-3.54, 3.15, 39.77], [-2.86, 0.91, 38.62], [-0.38, 0.18, 38.62], [-2.21, 3.16, 37.54], [-19.54, 2.35, 37.54], [-3.08, 1.65, 36.93], [-0.61, 3.86, 36.93], [-3.96, 0.15, 36.32], [-1.49, 0.94, 36.32], [-0.83, 3.11, 35.24], [-3.3, 2.41, 35.24], [-0.16, 0.94, 34.14], [-2.64, 0.15, 34.14], [-1.04, 3.86, 33.55], [-3.52, 1.65, 33.54], [-1.92, 2.36, 32.96], [-19.25, 3.16, 32.95], [-3.75, 0.9, 31.85], [-1.26, 0.21, 31.88], [-3.06, 3.15, 30.77], [-0.57, 2.36, 30.81], [-3.95, 1.68, 30.14], [-1.46, 3.85, 30.19], [-19.65, 0.1, 29.62], [-2.32, 0.96, 29.66], [-1.67, 3.11, 28.5], [-4.06, 2.33, 28.38], [-19.13, 0.97, 40.72], [-16.66, 0.11, 40.72], [-15.02, 3.82, 40.39], [-17.49, 1.69, 40.39], [-15.92, 2.36, 39.77], [-18.39, 3.15, 39.77], [-17.72, 0.91, 38.62], [-15.24, 0.18, 38.62], [-17.06, 3.16, 37.54], [-14.59, 2.35, 37.54], [-17.94, 1.65, 36.93], [-15.46, 3.86, 36.93], [-18.82, 0.15, 36.32], [-16.35, 0.94, 36.32], [-15.69, 3.11, 35.24], [-18.15, 2.41, 35.24], [-15.02, 0.94, 34.14], [-17.5, 0.15, 34.14], [-15.9, 3.87, 33.53], [-18.37, 1.65, 33.54], [-16.77, 2.35, 32.93], [-14.3, 3.16, 32.94], [-18.58, 0.89, 31.85], [-16.12, 0.18, 31.82], [-17.91, 3.13, 30.76], [-15.45, 2.36, 30.71], [-18.82, 1.67, 30.14], [-16.36, 3.84, 30.1], [-14.72, 0.12, 29.59], [-17.22, 0.96, 29.57], [-16.58, 3.16, 28.35], [-19.16, 2.26, 28.38]], "relaxed_positions_A": [[-12.88, 3.97, 7.28], [-14.86, 2.23, 7.64], [-12.88, 0.01, 9.84], [-14.87, 1.74, 10.19], [-12.88, 2.77, 12.89], [-14.86, 0.07, 13.23], [-12.88, 2.28, 15.48], [-14.86, 0.56, 15.82], [-12.88, 3.87, 18.47], [-14.86, 2.14, 18.81], [-12.88, 4.36, 21.06], [-14.86, 1.66, 21.4], [-12.77, 2.8, 23.96], [-14.78, -0.02, 24.5], [-12.67, 2.32, 26.64], [-14.8, 0.25, 27.11], [-8.92, 3.97, 7.28], [-10.9, 2.23, 7.64], [-8.92, 0.01, 9.84], [-10.91, 1.74, 10.19], [-8.91, 2.77, 12.89], [-10.9, 0.07, 13.23], [-8.91, 2.28, 15.48], [-10.9, 0.56, 15.82], [-8.91, 3.87, 18.47], [-10.9, 2.14, 18.81], [-8.91, 4.36, 21.06], [-10.9, 1.66, 21.4], [-8.93, 2.95, 23.71], [-10.9, 0.1, 24.33], [-8.96, 2.22, 26.29], [-10.79, 0.68, 27.13], [-4.96, 3.97, 7.28], [-6.94, 2.23, 7.64], [-4.96, 0.01, 9.84], [-6.94, 1.74, 10.19], [-4.95, 2.77, 12.89], [-6.93, 0.07, 13.23], [-4.95, 2.28, 15.48], [-6.93, 0.56, 15.82], [-4.95, 3.87, 18.47], [-6.93, 2.14, 18.81], [-4.95, 4.36, 21.06], [-6.93, 1.66, 21.4], [-5.0, 2.85, 24.0], [-6.95, 0.12, 24.25], [-5.3, 2.37, 26.62], [-7.1, 0.64, 26.96], [-1.0, 3.97, 7.28], [-2.98, 2.23, 7.64], [-1.0, 0.01, 9.84], [-2.98, 1.74, 10.19], [-0.99, 2.77, 12.89], [-2.97, 0.07, 13.23], [-0.99, 2.28, 15.48], [-2.97, 0.56, 15.82], [-0.99, 3.87, 18.47], [-2.97, 2.14, 18.81], [-0.99, 4.36, 21.06], [-2.97, 1.66, 21.4], [-0.99, 2.75, 24.24], [-3.01, 0.03, 24.65], [-0.88, 2.01, 26.76], [-3.0, 0.3, 27.26], [-16.84, 3.97, 7.28], [-18.83, 2.23, 7.64], [-16.85, 0.01, 9.84], [-18.83, 1.74, 10.19], [-16.84, 2.77, 12.89], [-18.82, 0.07, 13.23], [-16.84, 2.28, 15.48], [-18.82, 0.56, 15.82], [-16.84, 3.87, 18.47], [-18.82, 2.14, 18.81], [-16.84, 4.36, 21.06], [-18.82, 1.66, 21.4], [-16.79, 2.75, 24.01], [-18.77, 4.36, 24.68], [-16.68, 1.96, 26.52], [-18.48, 0.09, 27.29], [-14.21, 0.98, 40.76], [-11.74, 0.13, 40.76], [-10.1, 3.84, 40.43], [-12.57, 1.71, 40.43], [-10.99, 2.38, 39.81], [-13.47, 3.16, 39.81], [-12.8, 0.93, 38.66], [-10.32, 0.19, 38.66], [-12.14, 3.18, 37.58], [-9.67, 2.37, 37.58], [-13.02, 1.67, 36.97], [-10.54, 3.88, 36.97], [-13.9, 0.16, 36.36], [-11.43, 0.96, 36.36], [-10.77, 3.12, 35.28], [-13.23, 2.43, 35.28], [-10.1, 0.95, 34.18], [-12.58, 0.16, 34.18], [-10.98, 3.88, 33.57], [-13.45, 1.67, 33.57], [-11.86, 2.38, 32.97], [-9.37, 3.17, 32.97], [-13.68, 0.92, 31.87], [-11.17, 0.22, 31.87], [-12.99, 3.18, 30.79], [-10.49, 2.4, 30.79], [-13.87, 1.7, 30.15], [-11.4, 3.87, 30.16], [-9.83, 0.22, 29.55], [-12.24, 1.01, 29.66], [-11.57, 3.14, 28.45], [-14.0, 2.39, 28.4], [-9.26, 0.98, 40.76], [-6.78, 0.13, 40.76], [-5.14, 3.84, 40.43], [-7.62, 1.71, 40.43], [-6.04, 2.38, 39.81], [-8.52, 3.16, 39.81], [-7.85, 0.93, 38.66], [-5.37, 0.19, 38.66], [-7.19, 3.18, 37.58], [-4.72, 2.37, 37.58], [-8.07, 1.67, 36.97], [-5.59, 3.88, 36.97], [-8.95, 0.16, 36.36], [-6.47, 0.96, 36.36], [-5.81, 3.12, 35.28], [-8.28, 2.43, 35.28], [-5.14, 0.95, 34.18], [-7.62, 0.16, 34.18], [-6.03, 3.89, 33.56], [-8.5, 1.66, 33.56], [-6.9, 2.38, 32.96], [-4.43, 3.17, 32.98], [-8.7, 0.92, 31.85], [-6.24, 0.21, 31.86], [-8.01, 3.19, 30.77], [-5.57, 2.36, 30.76], [-8.89, 1.72, 30.13], [-6.41, 3.86, 30.12], [-4.76, 0.13, 29.64], [-7.32, 0.93, 29.54], [-6.46, 3.15, 28.42], [-9.01, 2.54, 28.49], [-4.31, 0.98, 40.76], [-1.83, 0.13, 40.76], [-0.19, 3.84, 40.43], [-2.67, 1.71, 40.43], [-1.09, 2.38, 39.81], [-3.57, 3.16, 39.81], [-2.89, 0.93, 38.66], [-0.42, 0.19, 38.66], [-2.24, 3.18, 37.58], [-19.57, 2.37, 37.58], [-3.12, 1.67, 36.97], [-0.64, 3.88, 36.97], [-4.0, 0.16, 36.36], [-1.52, 0.96, 36.36], [-0.86, 3.12, 35.28], [-3.33, 2.43, 35.28], [-0.19, 0.95, 34.18], [-2.67, 0.16, 34.18], [-1.07, 3.88, 33.58], [-3.55, 1.67, 33.58], [-1.95, 2.37, 33.0], [-19.28, 3.17, 32.98], [-3.76, 0.91, 31.89], [-1.28, 0.21, 31.9], [-3.06, 3.15, 30.83], [-0.58, 2.38, 30.84], [-3.97, 1.71, 30.16], [-1.47, 3.85, 30.19], [-19.66, 0.12, 29.66], [-2.34, 0.97, 29.69], [-1.63, 3.11, 28.51], [-4.04, 2.35, 28.39], [-19.16, 0.98, 40.76], [-16.69, 0.13, 40.76], [-15.05, 3.84, 40.43], [-17.52, 1.71, 40.43], [-15.95, 2.38, 39.81], [-18.43, 3.16, 39.81], [-17.75, 0.93, 38.66], [-15.27, 0.19, 38.66], [-17.1, 3.18, 37.58], [-14.62, 2.37, 37.58], [-17.97, 1.67, 36.97], [-15.5, 3.88, 36.97], [-18.85, 0.16, 36.36], [-16.38, 0.96, 36.36], [-15.72, 3.12, 35.28], [-18.19, 2.43, 35.28], [-15.05, 0.95, 34.18], [-17.53, 0.16, 34.18], [-15.93, 3.88, 33.56], [-18.4, 1.67, 33.58], [-16.8, 2.37, 32.97], [-14.33, 3.18, 32.97], [-18.6, 0.9, 31.89], [-16.13, 0.2, 31.85], [-17.91, 3.13, 30.81], [-15.46, 2.38, 30.76], [-18.83, 1.69, 30.18], [-16.37, 3.85, 30.12], [-14.74, 0.15, 29.62], [-17.24, 0.96, 29.6], [-16.55, 3.14, 28.37], [-19.14, 2.28, 28.41]], "largest_force_eV_per_A": 0.014}, "notes_on_the_results": {"warnings": ["The comparison with measurements had no search of the whole zone, and took every spin–orbit shift from r²SCAN, so it doesn't test how the edges of SnS are found here."]}, "run_times": ["structure search with the learned potential PET-MAD and D3 (208 atoms): 392 s on 16 vCPUs (AMD EPYC).", "r²SCAN+rVV10 potentials and edges of a bulk crystal in our DFT code (8 atoms): 8 s on 16 vCPUs (Intel Xeon).", "HSE06 band edges of a bulk crystal in our DFT code (8 atoms): 20 s on 16 vCPUs (Intel Xeon).", "r²SCAN+rVV10 relaxation of a slab in our DFT code, 5 runs (80 to 208 atoms): 75 to 1,048 s each on 16 vCPUs (AMD EPYC).", "r²SCAN+rVV10 single point of a slab in our DFT code, 2 runs (208 atoms): 335 to 385 s each on 60 vCPUs (AMD EPYC).", "r²SCAN+rVV10 single point of a slab in our DFT code, 3 runs (80 to 128 atoms): 84 to 262 s each on 16 vCPUs (AMD EPYC, Intel Xeon).", "HSE06 band edges of SnS, at listed points and over the zone, in our DFT code (8 atoms): 13 s on 16 vCPUs (AMD EPYC)."]}